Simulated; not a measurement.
{"material": "Pm-3m SrTiO₃(100) on I-4 ZnGa₂Se₄(100)", "family": "junctions of semiconductors and insulators", "design": {"substrate": "ZnGa2Se4", "film": "SrTiO3", "fit": 1}, "method": "One abrupt interface between two stoichiometric slabs in vacuum, at 0 K, with the film strained to the substrate. Indices are on the axes of each space group's standard setting. Each crystal was relaxed beforehand in r²SCAN+rVV10 in VASP. The learned potential PET-MAD ranked its faces and endings, and with D3 chose the arrangement, and but for magnetic metals and some other magnets set the film's thinning and inner displacements and each slab's far face, which DFT holds as they are. r²SCAN+rVV10 in our DFT code (PAW, 480 eV, dipole correction) relaxed up to 6 Å on each side of the interface, and the same atoms of each slab alone, for up to three pairs of endings. The values are those of the pair with the highest work of separation less the cost of its two cuts, which is the potential's less what the bare slabs gain in DFT. Band edges are those of the unstrained bulk crystals in HSE06, plus any spin–orbit shift from r²SCAN in VASP, lined up by the atoms' potentials in each slab's middle, and followed to the interface along any field there.", "check_against_measurements": {"summary": "The valence offsets were compared with published measurements on 103 pairs, whatever face was measured, and the conduction offsets on 40, many of them derived from measured gaps. They were 0.91 and 0.93 eV off (root mean square). Half of the valence offsets were within 0.38 eV, but 19 missed by over 1 eV, and the worst by 3.9 eV. Sorted afterwards, those with a face that is said to be made neutral by a partly filled plane, or with a warning of a field, did no better than predicting no change, and those with a gap of over 6 eV were about 1.2 eV off. The work and the dipole are unchecked. About a fifth of the library was added after this comparison: most of its magnets, ordered alloys and semimetals, every crystal of over 24 atoms, and those with Pr, Nd or a noble gas.", "properties": {"valence offset": {"bar": "missed, with a mean error in a change of 0.92 eV, against a bar of 0.35 and 1.76 for predicting no change", "least_change_taken_as_resolved": "0.95 eV"}, "conduction offset": {"bar": "missed, with a mean error in a change of 0.70 eV, against a bar of 0.35 and 1.42 for predicting no change", "least_change_taken_as_resolved": "0.95 eV"}}}, "known_limit": "Our DFT code often warns that a k-mesh, which is shifted off Γ, lacks the crystal's symmetry. For 107 bulk crystals with that warning, the HSE06 gaps were within 0.1 eV of VASP's. Its effect on the slabs is untested.", "warnings": ["Nothing tests how far the two crystals would react in time, or whether this interface could be grown. Other faces, endings or oxygen contents can give very different values."], "caution": "Some of these results are doubtful; see the notes after them.", "substrate": {"formula": "ZnGa2Se4", "space_group": "I-4", "lattice_lengths_A": [5.533, 5.533, 10.876], "face": "(100)", "cells_in_the_ending": 1, "outer_planes_before_relaxing": "Se₂, ZnGa₂ at 1.5 Å, Se₄ at 2.9 Å (the cut goes through a plane of Se₄, and leaves it partly filled, with Se₂)", "on_the_relaxed_bare_face": "each element's outermost atom lies at a depth of 0.0 Å for Se, 1.3 Å for Ga and 1.8 Å for Zn", "hse06_gap_eV": 2.43, "r2scan_rvv10_gap_without_spin_orbit_coupling_eV": 2.05, "spin_orbit_coupling_included": true, "bare_ionisation_energy_eV": 6.77, "bare_electron_affinity_eV": 4.34}, "film": {"formula": "SrTiO3", "space_group": "Pm-3m", "lattice_lengths_A": [3.902, 3.902, 3.902], "face": "(100)", "cells_in_the_ending": 1, "outer_planes_before_relaxing": "SrO, TiO₂ at 2.0 Å", "on_the_relaxed_bare_face": "each element's outermost atom lies at a depth of 0.0 Å for O, 0.2 Å for Sr and 1.9 Å for Ti", "note": "The lattice lengths are the unstrained crystal's, and the bare levels the strained film's.", "hse06_gap_eV": 3.34, "r2scan_rvv10_gap_without_spin_orbit_coupling_eV": 2.27, "spin_orbit_coupling_included": true, "bare_ionisation_energy_eV": 4.58, "bare_electron_affinity_eV": 1.24}, "fit": "4 cells of SrTiO₃(100) on 1 of ZnGa₂Se₄(100), with [011] along [010], in 60.2 Å² and 149 atoms; the film is strained by +0.3% and −1.5% in the plane and +0.6% along its normal", "values": {"valence_offset_eV": 1.54, "conduction_offset_eV": 2.44, "work_of_separation_J_per_m2": 0.32, "shortest_distance_across_A": 3.04, "interface_dipole_eV": -0.66, "alignment": "staggered (type II), with the lower conduction edge in ZnGa₂Se₄ and the higher valence edge in SrTiO₃"}, "standard_errors": {}, "definitions": {"valence_offset_eV": "The film's valence edge less the substrate's.", "conduction_offset_eV": "The film's conduction edge less the substrate's.", "work_of_separation_J_per_m2": "The energy to part the interface into two relaxed slabs, with the film still strained.", "shortest_distance_across_A": "The shortest distance between an atom of the substrate and one of the film.", "interface_dipole_eV": "How far joining raises the film's levels against the substrate's, from where a common vacuum level puts them."}, "search": ["the learned potential PET-MAD, with D3's dispersion, relaxed 32 placings of 2 pairs of endings, and has a work of separation of 0.54 J/m² for this one", "ZnGa₂Se₄ ends, before relaxing and in one cell of its face, in Se₂, ZnGa₂ at 1.5 Å, Se₄ at 2.9 Å (the cut goes through a plane of Se₄, and leaves it partly filled, with Se₂)", "SrTiO₃ ends, before relaxing and in one cell of its face, in SrO, TiO₂ at 2.0 Å"], "other_endings": ["in the same DFT with SrTiO₃ ending in TiO₂, SrO at 2.0 Å, which ranks 0.06 J/m² behind: valence offset +0.13 eV, conduction offset +1.04 eV, dipole +0.51 eV and work of separation 0.26 J/m², with a bare ionisation energy of 7.15 eV for SrTiO₃ and Ti–Se nearest across (its joined cell's furthest atom, of Ga, moved 0.61 Å)"], "bonding": "shortest distance across 3.04 Å (O–Se, the film's atom first); contacts within 1.17 times their covalent radii and 0.7 Å of both atoms' shortest: Sr–Se 6.6 per nm² at 3.31–3.38 Å", "structure": {"cell_A": [[5.533, 0.0, 0.0], [0.0, 10.876, 0.0], [0.0, 0.0, 53.76]], "symbols": "Se Se Zn Ga Ga Se Se Se Se Zn Ga Ga Se Se Se Se Zn Ga Ga Se Se Se Se Zn Ga Ga Se Se Se Se Zn Ga Ga Se Se Se Se Zn Ga Ga Se Se Se Se Zn Ga Ga Se Se Ti O O Sr O Ti O O Sr O Ti O O Sr O Ti O O Sr O Ti O O Sr O Ti O O Sr O Ti O O Sr O Ti O O Sr O Ti O O Sr O Ti O O Sr O Ti O O Sr O Ti O O Sr O Ti O O Sr O Ti O O Sr O Ti O O Sr O Ti O O Sr O Ti O O Sr O Ti O O Sr O Ti O O Sr O Ti O O Sr O", "substrate_atoms": 49, "positions_from_the_learned_potential_A": [[1.45, 1.27, 6.93], [4.11, 4.16, 7.03], [0.33, 0.43, 8.76], [5.2, 5.01, 8.85], [2.74, 2.65, 8.28], [4.11, 6.92, 9.79], [1.46, 9.43, 9.84], [1.4, 3.94, 9.98], [4.12, 1.5, 10.0], [2.76, 5.48, 11.31], [2.79, 10.86, 11.29], [0.01, 8.17, 11.31], [1.34, 1.43, 12.61], [4.23, 4.01, 12.63], [4.06, 9.43, 12.74], [1.44, 6.89, 12.78], [0.0, 0.0, 14.07], [0.0, 5.44, 14.07], [2.77, 2.72, 14.07], [4.1, 6.89, 15.37], [1.47, 9.43, 15.4], [1.29, 3.99, 15.51], [4.2, 1.45, 15.55], [2.77, 5.44, 16.84], [2.77, 0.0, 16.84], [0.0, 8.16, 16.84], [1.33, 1.45, 18.14], [4.24, 3.99, 18.17], [4.06, 9.43, 18.28], [1.44, 6.89, 18.31], [0.0, 0.0, 19.61], [0.0, 5.44, 19.61], [2.77, 2.72, 19.61], [4.1, 6.91, 20.91], [1.46, 9.41, 20.95], [1.3, 4.01, 21.06], [4.2, 1.43, 21.1], [2.75, 5.51, 22.33], [2.77, 10.85, 22.36], [5.52, 8.18, 22.38], [1.42, 1.48, 23.69], [4.11, 3.97, 23.71], [4.04, 9.39, 23.87], [1.43, 6.94, 23.92], [5.23, 0.35, 24.86], [0.32, 5.05, 24.79], [2.81, 2.64, 25.35], [1.41, 4.13, 26.63], [4.12, 1.25, 26.71], [5.25, 0.17, 46.74], [3.98, 9.68, 46.83], [3.98, 1.52, 46.83], [2.52, 0.17, 44.98], [5.33, 0.16, 44.89], [5.29, 0.17, 42.91], [3.95, 9.67, 42.93], [3.95, 1.52, 42.93], [2.55, 0.17, 40.99], [5.32, 0.17, 40.99], [5.32, 0.17, 39.02], [3.93, 9.68, 39.02], [3.93, 1.53, 39.02], [2.55, 0.17, 37.06], [5.32, 0.17, 37.06], [5.32, 0.17, 35.1], [3.93, 9.68, 35.1], [3.93, 1.53, 35.1], [2.55, 0.18, 33.17], [5.3, 0.17, 33.18], [5.32, 0.18, 31.13], [3.85, 9.77, 31.18], [4.03, 1.61, 31.15], [2.52, 0.16, 29.35], [5.42, 0.09, 29.27], [5.25, 5.61, 46.74], [3.98, 4.24, 46.83], [3.98, 6.96, 46.83], [2.52, 5.61, 44.98], [5.33, 5.6, 44.89], [5.29, 5.61, 42.91], [3.95, 4.24, 42.93], [3.95, 6.96, 42.93], [2.55, 5.6, 40.99], [5.32, 5.6, 40.99], [5.32, 5.6, 39.02], [3.93, 4.25, 39.02], [3.93, 6.96, 39.02], [2.55, 5.6, 37.06], [5.32, 5.6, 37.06], [5.32, 5.6, 35.1], [3.93, 4.25, 35.1], [3.93, 6.96, 35.1], [2.55, 5.61, 33.17], [5.31, 5.6, 33.17], [5.31, 5.61, 31.12], [3.84, 4.34, 31.19], [4.01, 7.06, 31.21], [2.56, 5.64, 29.38], [5.27, 5.64, 29.24], [2.48, 2.89, 46.74], [1.22, 1.52, 46.83], [1.22, 4.24, 46.83], [5.28, 2.89, 44.98], [2.57, 2.88, 44.89], [2.52, 2.89, 42.91], [1.19, 1.52, 42.93], [1.18, 4.24, 42.93], [5.32, 2.89, 40.99], [2.55, 2.89, 40.99], [2.55, 2.89, 39.02], [1.17, 1.53, 39.02], [1.17, 4.25, 39.02], [5.32, 2.89, 37.06], [2.55, 2.89, 37.06], [2.55, 2.89, 35.1], [1.17, 1.53, 35.1], [1.17, 4.25, 35.1], [5.31, 2.89, 33.16], [2.56, 2.88, 33.17], [2.54, 2.89, 31.11], [1.27, 1.43, 31.22], [1.07, 4.16, 31.18], [5.32, 2.9, 29.31], [2.53, 2.89, 29.26], [2.48, 8.33, 46.74], [1.22, 6.96, 46.83], [1.22, 9.68, 46.83], [5.28, 8.33, 44.98], [2.57, 8.32, 44.89], [2.52, 8.33, 42.91], [1.19, 6.95, 42.93], [1.18, 9.68, 42.93], [5.32, 8.32, 40.99], [2.55, 8.32, 40.99], [2.55, 8.32, 39.02], [1.17, 6.96, 39.02], [1.17, 9.68, 39.02], [5.32, 8.32, 37.06], [2.55, 8.32, 37.06], [2.55, 8.32, 35.1], [1.17, 6.96, 35.1], [1.17, 9.68, 35.1], [5.31, 8.33, 33.18], [2.56, 8.32, 33.18], [2.54, 8.34, 31.14], [1.25, 6.87, 31.19], [1.08, 9.58, 31.25], [5.31, 8.34, 29.42], [2.53, 8.33, 29.24]], "relaxed_positions_A": [[1.45, 1.27, 6.93], [4.11, 4.16, 7.03], [0.33, 0.43, 8.76], [5.2, 5.01, 8.85], [2.74, 2.65, 8.28], [4.11, 6.92, 9.79], [1.46, 9.43, 9.84], [1.4, 3.94, 9.98], [4.12, 1.5, 10.0], [2.76, 5.48, 11.31], [2.79, 10.86, 11.29], [0.01, 8.17, 11.31], [1.34, 1.43, 12.61], [4.23, 4.01, 12.63], [4.06, 9.43, 12.74], [1.44, 6.89, 12.78], [0.0, 0.0, 14.07], [0.0, 5.44, 14.07], [2.77, 2.72, 14.07], [4.1, 6.89, 15.37], [1.47, 9.43, 15.4], [1.29, 3.99, 15.51], [4.2, 1.45, 15.55], [2.77, 5.44, 16.84], [2.77, 0.0, 16.84], [0.0, 8.16, 16.84], [1.33, 1.45, 18.14], [4.24, 3.99, 18.17], [4.06, 9.43, 18.28], [1.44, 6.89, 18.31], [0.0, 0.0, 19.61], [0.0, 5.44, 19.61], [2.77, 2.72, 19.61], [4.1, 6.91, 20.89], [1.46, 9.41, 20.93], [1.3, 4.01, 21.05], [4.2, 1.43, 21.08], [2.77, 5.5, 22.35], [2.75, 10.85, 22.37], [5.52, 8.17, 22.38], [1.42, 1.51, 23.66], [4.11, 3.97, 23.7], [4.06, 9.41, 23.84], [1.42, 6.92, 23.9], [5.23, 0.4, 24.87], [0.32, 5.02, 24.83], [2.81, 2.64, 25.39], [1.41, 4.11, 26.66], [4.12, 1.26, 26.72], [5.25, 0.17, 46.73], [3.99, 9.68, 46.83], [3.99, 1.52, 46.82], [2.52, 0.17, 44.98], [5.34, 0.16, 44.88], [5.29, 0.17, 42.91], [3.96, 9.67, 42.92], [3.95, 1.52, 42.92], [2.55, 0.16, 40.98], [5.32, 0.16, 40.98], [5.32, 0.16, 39.02], [3.94, 9.68, 39.02], [3.94, 1.52, 39.02], [2.55, 0.16, 37.05], [5.32, 0.16, 37.05], [5.32, 0.16, 35.09], [3.94, 9.68, 35.09], [3.94, 1.52, 35.09], [2.55, 0.17, 33.18], [5.31, 0.17, 33.15], [5.32, 0.17, 31.13], [3.86, 9.76, 31.18], [4.02, 1.6, 31.14], [2.52, 0.15, 29.39], [5.39, 0.1, 29.23], [5.25, 5.61, 46.73], [3.99, 4.24, 46.83], [3.99, 6.96, 46.82], [2.52, 5.61, 44.98], [5.34, 5.6, 44.88], [5.29, 5.61, 42.91], [3.96, 4.23, 42.92], [3.95, 6.96, 42.92], [2.55, 5.6, 40.98], [5.32, 5.6, 40.98], [5.32, 5.6, 39.02], [3.94, 4.24, 39.02], [3.94, 6.96, 39.02], [2.55, 5.6, 37.05], [5.32, 5.6, 37.05], [5.32, 5.6, 35.09], [3.94, 4.24, 35.09], [3.94, 6.96, 35.09], [2.56, 5.6, 33.18], [5.32, 5.6, 33.15], [5.32, 5.61, 31.13], [3.86, 4.32, 31.18], [4.02, 7.04, 31.19], [2.57, 5.63, 29.4], [5.3, 5.63, 29.22], [2.49, 2.89, 46.73], [1.22, 1.52, 46.83], [1.22, 4.24, 46.82], [5.29, 2.89, 44.98], [2.57, 2.88, 44.88], [2.53, 2.89, 42.91], [1.19, 1.51, 42.92], [1.19, 4.24, 42.92], [5.32, 2.88, 40.98], [2.55, 2.88, 40.98], [2.55, 2.88, 39.02], [1.17, 1.52, 39.02], [1.17, 4.24, 39.02], [5.32, 2.88, 37.05], [2.55, 2.88, 37.05], [2.55, 2.88, 35.09], [1.17, 1.52, 35.09], [1.17, 4.24, 35.09], [5.32, 2.89, 33.17], [2.56, 2.88, 33.14], [2.55, 2.89, 31.12], [1.25, 1.45, 31.18], [1.09, 4.17, 31.17], [5.32, 2.9, 29.37], [2.54, 2.9, 29.22], [2.49, 8.32, 46.73], [1.22, 6.96, 46.83], [1.22, 9.68, 46.82], [5.29, 8.33, 44.98], [2.57, 8.32, 44.88], [2.53, 8.33, 42.91], [1.19, 6.95, 42.92], [1.19, 9.68, 42.92], [5.32, 8.32, 40.98], [2.55, 8.32, 40.98], [2.55, 8.32, 39.02], [1.17, 6.96, 39.02], [1.17, 9.68, 39.02], [5.32, 8.32, 37.05], [2.55, 8.32, 37.05], [2.55, 8.32, 35.09], [1.17, 6.96, 35.09], [1.17, 9.68, 35.09], [5.32, 8.32, 33.18], [2.56, 8.32, 33.15], [2.55, 8.33, 31.14], [1.25, 6.88, 31.19], [1.09, 9.59, 31.22], [5.32, 8.33, 29.42], [2.54, 8.32, 29.23]], "largest_force_eV_per_A": 0.03}, "notes_on_the_results": {"warnings": ["ZnGa₂Se₄'s bare levels, and so the dipole, are those of its partly filled plane, and may be far from a real surface's. So may the line-up, where the crystals hardly bond.", "The slab of SrTiO₃ carries a field, by which its levels are put 0.28 eV higher at the interface than in its middle. The values are less sure for that."]}, "run_times": ["structure search with the learned potential PET-MAD and D3 (149 atoms): 325 s on 16 vCPUs (Intel Xeon).", "r²SCAN+rVV10 potentials and edges of a bulk crystal in our DFT code, 2 runs (5 to 7 atoms): 4 to 11 s each on 16 vCPUs (AMD EPYC).", "HSE06 band edges of a bulk crystal in our DFT code, 2 runs (5 to 7 atoms): 5 to 11 s each on 16 vCPUs (AMD EPYC, Intel Xeon).", "r²SCAN+rVV10 relaxation of a slab in our DFT code, 5 runs (49 to 149 atoms): 57 to 2,041 s each on 16 vCPUs (AMD EPYC, Intel Xeon).", "r²SCAN+rVV10 single point of a slab in our DFT code, 5 runs (49 to 149 atoms): 20 to 270 s each on 16 vCPUs (AMD EPYC, Intel Xeon)."]}